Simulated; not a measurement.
{"formula": "GeH2At2", "space_group": "C2/m", "property": "orbital make-up of the electronic states", "method": {"name": "r²SCAN+rVV10, with Löwdin's projections of the states", "program": "our DFT code", "known_error": "In our tests on 61 crystals, our DFT code and VASP agreed within 0.05 eV on a centre and 1 point on a share nine times in ten, but another choice of orbitals often changes a share by 10 to 60% of itself, and typically moves a centre by 0.1 eV, or by 0.3 for an early metal's d and 0.7 for a metal's p."}, "notes": ["Our DFT code projects the states on free atoms' orbitals, made orthogonal by Löwdin's method, and our own script averages over energy, so counts and shares are approximate.", "A shell's centre is the mean energy of the middle 80% of its filled states, over all its element's atoms, and its marks are the means around their 10% and 90% points. Its count includes its share of the bonds, so a formally empty shell has one too.", "Energies are from the valence-band top, and states are counted down to −12 eV, or −17 for Ge 4s, Ge 4p and At 6p. A shell may have gaps between its marks, so its centre is a mean and needn't be a level. Weight in a distant band can pull a mark far out, and the centre too.", "The shares of the highest filled and the lowest empty state are means over any states that are degenerate with them. Those within 0.3 eV can differ, since a flatter band nearby can outweigh that state.", "The rest of the states lies in shells that aren't named, such as most elements' outer s, or in no orbital, as between the atoms.", "These states are calculated without spin–orbit coupling, which would split At 6p.", "The remaining notes are on the crystal's structure and ground state.", "Nearly all the compounds of At from which the hull is built are copies of like elements' compounds, so a missing competing phase is likelier than usual.", "Spin–orbit coupling, left out unless a result names it, is strong in At. In our r²SCAN tests it raised four astatides' formation energies by 0.2 eV per At atom, lowered KAtF₄'s by as much, and narrowed the astatides' gaps by up to 0.9 eV.", "The gap in r²SCAN+rVV10 is typically 20 to 30% too narrow, by our tests.", "With spin–orbit coupling a gap in r²SCAN+rVV10 is usually too narrow, so it needn't be nearer the real one than the gap without."], "structure": {"cell": {"a": 7.463, "b": 4.308, "c": 9.141, "beta": 89.99}, "sites": [["Ge", "2a", 0, 0, 0], ["H", "4i", 0.0032, 0, 0.4593], ["At", "4i", 0.3334, 0, 0.8012]], "relaxed_in": "r²SCAN+rVV10", "starting_structure": "a guess, made by putting other elements into another crystal's structure, with its cell estimated from like compounds, by learned potentials and a fit to DFT's volumes"}, "values": {"filled_shells": {"Ge 4s": {"electrons_per_atom": 2.0, "centre_eV": -6.8, "lower_mark_eV": -8.3, "upper_mark_eV": -0.5}, "Ge 4p": {"electrons_per_atom": 2.0, "centre_eV": -3.09, "lower_mark_eV": -9.8, "upper_mark_eV": -1.8}, "H 1s": {"electrons_per_atom": 1.0, "centre_eV": -5.4, "lower_mark_eV": -5.5, "upper_mark_eV": -5.1}, "At 6p": {"electrons_per_atom": 5.0, "centre_eV": -1.85, "lower_mark_eV": -4.1, "upper_mark_eV": -0.5}}, "shares_within_0.3_eV_of_the_valence_band_top_percent": {"At 6p": 79, "Ge 4s": 19, "Ge 4p": 1, "the rest": 1}, "shares_within_0.3_eV_of_the_conduction_band_bottom_percent": {"Ge 4p": 72, "At 6p": 15, "H 1s": 1, "the rest": 11}, "shares_of_the_highest_filled_state_percent": {"At 6p": 80, "Ge 4s": 19, "the rest": 1}, "shares_of_the_lowest_empty_state_percent": {"Ge 4p": 75, "At 6p": 10, "H 1s": 2, "the rest": 13}}, "ground_state": {"method": "r²SCAN+rVV10", "program": "our DFT code", "energy_above_hull_meV_per_atom": 25, "magnetic_order": "none"}, "notes_on_the_results": {"notes": ["The remaining notes are on the crystal's structure and ground state.", "The crystal's structure is within 0.1 Å of space group P-3m1."]}, "run_times": {"this_property": ["Our DFT code, r²SCAN+rVV10 single point with density of states (5 atoms, 147 k-points, 1,350-point k-mesh for the density of states): 26 s on 16 vCPUs (Intel Xeon)."]}}